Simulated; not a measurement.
{"series": "Local modes of C_Si–H_i in 4H-SiC, by charge", "what_changes": "the charge", "about": "These values are gathered from the members' own records, and the series may have further members that aren't given here. A pair of members is compared in the methods that have both. The methods disagree on it if two put it in opposite orders, each by more than any stated margin, and it's otherwise too close to tell if one is within that margin. Signs are counted likewise. A percentage is null where the mean size is within the margin. Agreement between methods doesn't show that they're right.", "quantities": [{"quantity": "the harmonic wavenumber of the highest local vibrational mode of the defect's light atoms and their neighbours, in cm⁻¹", "methods_and_checks": ["Plane-wave PAW DFT in VASP, by finite displacements, in cells of 64 to 224 sites. Each method relaxes the defect itself, on one fixed lattice. A mode counts as local only outside the host's phonon bands, so a defect with none may still vibrate faster than one whose mode lies in a gap between them. Another method's value is for the mode that is highest in r²SCAN, though it may not be that method's own highest. It's r²SCAN's value times their ratio, which may be from a smaller cell or fewer k-points. A small v is a vacancy. For modes of H, r²SCAN passed a check against 43 measured lines, mostly stretches, in Si, Ge, III–V and II–VI compounds and oxides. Taking the anharmonic fundamental where one is given, it was 3.3% off on average and 12% at worst, and its changes between defects in one host were 15% off, with the right sign in all 61 that were over 3%. Ten of those stretches have only a harmonic value, which was 5% too high on average. With the same anharmonic shifts, HSE06 was about 4% off (mostly too high), PBEsol 6% (mostly too low) and RPBE 3%."], "members": [{"member": "-1", "note": "In r²SCAN it lies 171% above the host's phonon bands. The light atom with the largest share is H (93%), which is nearest to C at 1.10 Å.", "r²SCAN": 2592.0, "HSE06": 2698.0, "PBEsol": 2205.0, "RPBE": 2444.0}, {"member": "0", "note": "In r²SCAN it lies 194% above the host's phonon bands. The light atom with the largest share is H (93%), which is nearest to C at 1.10 Å.", "r²SCAN": 2815.0, "HSE06": 2892.0, "PBEsol": 2670.0, "RPBE": 2743.0}, {"member": "+1", "note": "In r²SCAN it lies 214% above the host's phonon bands. The light atom with the largest share is H (93%), which is nearest to C at 1.09 Å.", "r²SCAN": 3008.0, "HSE06": 3132.0, "PBEsol": 2922.0, "RPBE": 2965.0}], "agreement": {"margin": 10.0, "all methods": {"on_each_member's_sign": {"agree": 3, "disagree": 0}, "on_each_pair's_order": {"agree": 3, "disagree": 0}}, "HSE06 against r²SCAN": {"on_each_member's_sign": {"agree": 3, "disagree": 0}, "on_each_pair's_order": {"agree": 3, "disagree": 0}, "mean_difference": 102.0, "mean_absolute_difference_as_percent_of_the_mean_size": 3.6, "mean_absolute_difference_in_changes_between_members_as_percent_of_their_mean_size": 11.3}, "PBEsol against r²SCAN": {"on_each_member's_sign": {"agree": 3, "disagree": 0}, "on_each_pair's_order": {"agree": 3, "disagree": 0}, "mean_difference": -206.0, "mean_absolute_difference_as_percent_of_the_mean_size": 7.3, "mean_absolute_difference_in_changes_between_members_as_percent_of_their_mean_size": 72.4}, "RPBE against r²SCAN": {"on_each_member's_sign": {"agree": 3, "disagree": 0}, "on_each_pair's_order": {"agree": 3, "disagree": 0}, "mean_difference": -87.7, "mean_absolute_difference_as_percent_of_the_mean_size": 3.1, "mean_absolute_difference_in_changes_between_members_as_percent_of_their_mean_size": 25.2}}}]}